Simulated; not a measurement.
{"series": "Adsorption of ethyl compounds, EtX, on amorphous SiO₂ with 4.1 F per nm²", "what_changes": "the head group X", "about": "These values are gathered from the members' own records, and the series may have further members that aren't given here. A pair of members is compared in the methods that have both. The methods disagree on it if two put it in opposite orders, each by more than any stated margin, and it's otherwise too close to tell if one is within that margin. Signs are counted likewise. A percentage is null where the mean size is within the margin. Agreement between methods doesn't show that they're right.", "quantities": [{"quantity": "adsorption energy, in eV", "methods_and_checks": ["Plane-wave PAW DFT, with one adsorbate in a periodic slab's cell. A learned potential proposed the poses, r²SCAN+rVV10 relaxed the best, and the other functionals took its lowest structure, which they relaxed again on metals and left as it was elsewhere, so another form may be lower in them. Each value is for the lowest structure found in which the adsorbate stays whole, counted from the clean slab and the free adsorbate, and is negative for binding. A member that reacted in every start, or in effect in its lowest structure, is missing. Reactions weren't searched for and no barrier was calculated, so a member with no remark on a lower product may be only metastable too. Members can also differ in their cell, as each one's coverage shows, and unlike surfaces in their slab's thickness and in how fully they're ended."], "members": [{"member": "EtOH", "note": "0.7 per nm²; no bond to the surface, reaching below the outermost atoms; counted from a metastable form of the clean slab; its class is unchecked against measurements", "r²SCAN+rVV10": -0.53, "rev-vdW-DF2": -0.45, "RPBE-D3": -0.41, "HSE06-D3": -0.51, "ωB97M-V": -0.56}, {"member": "EtSH", "note": "0.7 per nm²; no bond to the surface, reaching below the outermost atoms; counted from a metastable form of the clean slab; its class is unchecked against measurements", "r²SCAN+rVV10": -0.45, "rev-vdW-DF2": -0.41, "RPBE-D3": -0.44, "HSE06-D3": -0.53, "ωB97M-V": -0.48}, {"member": "EtCOOH", "note": "0.7 per nm²; hydrogen-bonded, reaching below the outermost atoms; counted from a metastable form of the clean slab; its class is unchecked against measurements", "r²SCAN+rVV10": -0.73, "rev-vdW-DF2": -0.58, "RPBE-D3": -0.47, "HSE06-D3": -0.66, "ωB97M-V": -0.78}, {"member": "EtI", "note": "0.7 per nm²; no bond to the surface, reaching below the outermost atoms; counted from a metastable form of the clean slab; its class is unchecked against measurements", "r²SCAN+rVV10": -0.47, "rev-vdW-DF2": -0.43, "RPBE-D3": -0.46, "HSE06-D3": -0.6, "ωB97M-V": -0.52}], "agreement": {"margin": 0.05, "all methods": {"on_each_member's_sign": {"agree": 4, "disagree": 0}, "on_each_pair's_order": {"agree": 1, "disagree": 1, "too_close_to_tell": 4}}, "rev-vdW-DF2 against r²SCAN+rVV10": {"on_each_member's_sign": {"agree": 4, "disagree": 0}, "on_each_pair's_order": {"agree": 3, "disagree": 0, "too_close_to_tell": 3}, "mean_difference": 0.0775, "mean_absolute_difference_as_percent_of_the_mean_size": 14.2, "mean_absolute_difference_in_changes_between_members_as_percent_of_their_mean_size": 41.1}, "RPBE-D3 against r²SCAN+rVV10": {"on_each_member's_sign": {"agree": 4, "disagree": 0}, "on_each_pair's_order": {"agree": 1, "disagree": 0, "too_close_to_tell": 5}, "mean_difference": 0.1, "mean_absolute_difference_as_percent_of_the_mean_size": 18.3, "mean_absolute_difference_in_changes_between_members_as_percent_of_their_mean_size": 95.6}, "HSE06-D3 against r²SCAN+rVV10": {"on_each_member's_sign": {"agree": 4, "disagree": 0}, "on_each_pair's_order": {"agree": 3, "disagree": 1, "too_close_to_tell": 2}, "mean_difference": -0.03, "mean_absolute_difference_as_percent_of_the_mean_size": 13.8, "mean_absolute_difference_in_changes_between_members_as_percent_of_their_mean_size": 77.8}, "ωB97M-V against r²SCAN+rVV10": {"on_each_member's_sign": {"agree": 4, "disagree": 0}, "on_each_pair's_order": {"agree": 4, "disagree": 0, "too_close_to_tell": 2}, "mean_difference": -0.04, "mean_absolute_difference_as_percent_of_the_mean_size": 7.3, "mean_absolute_difference_in_changes_between_members_as_percent_of_their_mean_size": 8.9}}}]}